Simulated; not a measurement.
{"material": "amorphous Ge₉Ga₈S₄₆.₅Te₃₆.₅", "family": "chalcogenide glasses", "design": {"Ge": 9, "As": 0, "Sb": 0, "Si": 0, "Ga": 8, "chalcogens": {"S": 56, "Te": 44}}, "nominal_atomic_percent": {"Ge": 9, "Ga": 8, "S": 46.48, "Te": 36.52}, "method": "One small cell of this glass, which a learned potential quenched from the melt. r²SCAN-D3 in the DFT code relaxed the atoms without spin, in a cell whose volume the potential had set, and HSE06 was run on the result. A gap lies between a cell's highest filled and lowest empty levels at Γ. The gap without tail states leaves about four orbitals per hundred atoms out of each band. The formation energy is from the elements' crystals, with no correction. The quench is many orders of magnitude faster than any real melt's, and the glass has no hydrogen or pores, so a deposited film may be denser or lighter. This composition may crystallise or unmix when it is really melted. In tests r²SCAN-D3 lowered the potential's resting cells by 20 to 75 meV/atom, so the potential's structures are approximate.", "check_against_measurements": "None of these values has been checked against measurements.", "atoms_in_the_cell": {"Ga": 8, "Ge": 7, "S": 38, "Te": 30}, "shows_crystalline_order": false, "formation_energy_ev_per_atom": -0.173, "r2scan_gap_ev": 0.137, "r2scan_gap_without_tail_states_ev": 1.153, "hse06_gap_ev": 0.242, "hse06_gap_without_tail_states_ev": 1.525, "relaxation": {"converged": true, "steps": 15, "energy_change_ev": -2.795, "largest_force_left_ev_per_angstrom": 0.033}, "structure_from_the_learned_potential": {"cubic_cell_side_angstrom": 13.525, "positions_angstrom": {"Ga": [[9.581, 3.703, 8.306], [3.796, 3.562, 6.935], [4.29, 9.799, 5.555], [3.593, 8.484, 2.442], [6.813, 8.478, 3.184], [6.48, 1.909, 4.72], [10.498, 8.573, 4.35], [4.323, 13.033, 6.986]], "Ge": [[6.27, 4.685, 8.855], [2.105, 8.407, 8.034], [13.292, 8.916, 6.264], [8.833, 3.756, 4.912], [5.695, 10.369, 0.551], [9.816, 6.143, 2.56], [12.084, 11.446, 4.187]], "S": [[7.612, 9.733, 1.439], [8.644, 1.617, 5.421], [5.996, 0.465, 3.061], [11.164, 8.4, 6.514], [11.607, 7.489, 2.665], [8.78, 6.04, 0.704], [5.314, 5.256, 6.951], [7.566, 2.884, 8.955], [0.685, 10.161, 7.915], [3.413, 11.911, 5.258], [11.417, 11.758, 12.405], [10.467, 4.119, 3.375], [5.322, 7.033, 2.31], [2.144, 3.61, 5.373], [6.338, 4.397, 12.297], [10.724, 8.726, 10.16], [2.906, 8.331, 4.559], [4.17, 9.048, 7.752], [2.24, 7.278, 9.959], [6.085, 12.444, 13.301], [6.496, 9.673, 5.072], [7.27, 6.498, 9.732], [10.041, 10.718, 3.821], [0.98, 7.043, 6.626], [2.54, 3.601, 8.829], [4.005, 10.657, 1.928], [12.021, 12.569, 6.129], [8.543, 7.17, 4.188], [10.625, 4.829, 10.038], [2.914, 13.136, 8.778], [6.33, 12.0, 7.474], [5.124, 9.007, 12.368], [0.168, 9.876, 4.272], [5.18, 1.697, 6.642], [6.813, 4.063, 3.99], [10.88, 1.855, 7.771], [6.182, 11.421, 9.396], [9.345, 5.14, 6.567]], "Te": [[4.38, 0.596, 10.432], [2.674, 0.659, 12.641], [8.569, 2.317, 1.221], [1.429, 7.556, 1.172], [6.414, 2.114, 12.928], [11.572, 9.807, 0.389], [3.621, 10.478, 11.162], [12.741, 12.91, 2.129], [0.76, 4.254, 12.095], [13.255, 11.799, 10.727], [8.501, 12.101, 12.838], [8.651, 0.427, 10.756], [13.145, 2.595, 7.89], [10.278, 7.812, 12.404], [8.484, 10.007, 9.701], [4.316, 4.01, 10.491], [3.598, 0.727, 3.159], [12.515, 4.063, 0.679], [0.103, 1.53, 3.597], [7.46, 8.017, 7.869], [13.431, 7.619, 10.641], [0.289, 1.059, 11.318], [0.626, 0.2, 6.03], [2.908, 5.78, 13.224], [12.571, 5.477, 8.835], [3.3, 4.953, 3.759], [9.98, 12.355, 8.925], [10.623, 2.411, 12.905], [1.271, 10.049, 12.598], [3.412, 3.11, 1.664]]}}, "structure_relaxed_by_dft": {"cubic_cell_side_angstrom": 13.525, "positions_angstrom": {"Ga": [[9.406, 3.728, 8.377], [3.781, 3.56, 6.696], [4.202, 9.703, 5.492], [3.7, 8.441, 2.388], [6.768, 8.471, 3.128], [6.699, 1.795, 4.642], [10.309, 8.838, 4.366], [4.408, 13.014, 6.883]], "Ge": [[6.122, 4.664, 8.774], [1.888, 8.479, 7.905], [13.029, 9.178, 6.256], [8.907, 3.734, 4.932], [5.654, 10.262, 0.439], [10.007, 6.292, 2.63], [11.87, 11.73, 4.21]], "S": [[7.578, 9.706, 1.337], [8.854, 1.588, 5.403], [6.2, 0.258, 3.071], [10.891, 8.84, 6.56], [11.726, 7.653, 2.937], [9.09, 6.282, 0.633], [5.377, 5.194, 6.791], [7.425, 2.877, 8.939], [0.594, 10.321, 7.86], [3.403, 11.854, 5.313], [11.458, 11.599, 12.669], [10.59, 4.25, 3.417], [5.413, 7.042, 2.024], [2.115, 3.908, 5.189], [6.379, 4.266, 12.219], [11.781, 8.909, 10.241], [2.823, 8.304, 4.396], [3.997, 8.905, 7.671], [1.973, 7.304, 9.812], [6.004, 12.281, 13.045], [6.411, 9.643, 5.001], [6.896, 6.474, 9.867], [9.868, 10.96, 3.718], [0.612, 7.245, 6.521], [2.551, 3.666, 8.586], [3.93, 10.59, 1.741], [11.72, 13.005, 6.058], [8.574, 7.286, 4.099], [10.21, 5.087, 10.076], [3.007, 0.041, 8.669], [6.25, 11.935, 7.803], [5.077, 8.836, 12.269], [13.507, 10.206, 4.321], [5.123, 1.654, 6.37], [6.985, 3.94, 3.825], [10.883, 1.999, 8.305], [5.726, 11.609, 9.737], [9.347, 5.117, 6.592]], "Te": [[4.735, 0.46, 10.21], [2.973, 0.417, 12.571], [8.8, 2.732, 1.352], [1.617, 7.32, 1.072], [6.956, 2.106, 12.906], [11.514, 9.67, 0.643], [3.413, 10.174, 11.231], [12.73, 13.195, 2.225], [0.805, 4.133, 12.008], [13.094, 11.538, 10.816], [8.445, 12.03, 12.848], [8.724, 0.305, 10.796], [12.985, 3.138, 8.137], [10.411, 7.661, 12.521], [8.311, 9.771, 10.137], [4.238, 3.736, 10.39], [3.823, 0.6, 2.993], [12.919, 3.864, 0.891], [0.551, 1.617, 3.696], [7.345, 8.097, 8.113], [13.368, 7.323, 11.011], [0.584, 0.628, 11.361], [0.437, 0.247, 6.127], [2.988, 5.649, 12.823], [12.027, 5.767, 8.718], [3.47, 5.04, 3.514], [9.664, 11.718, 8.9], [11.058, 2.157, 13.324], [1.147, 9.595, 12.885], [3.691, 2.973, 1.591]]}}, "run_times": ["a learned potential's quench at 0.5 K/ps in LAMMPS, 4 melts to a run, 4 runs (400 atoms): 4,258 to 5,428 s each on 4 vCPUs (AMD EPYC, Intel Xeon).", "a learned potential's quench of 6 small cells in LAMMPS (79 atoms): 326 s on 4 vCPUs (AMD EPYC).", "r²SCAN-D3 relaxation, 6 runs (79 to 83 atoms): 118 to 317 s each on 16 vCPUs (AMD EPYC, Intel Xeon).", "r²SCAN-D3 single point, 6 runs (79 to 83 atoms): 8 to 37 s each on 16 vCPUs (AMD EPYC, Intel Xeon).", "HSE06 single point, 6 runs (79 to 83 atoms): 19 to 37 s each on 16 vCPUs (AMD EPYC, Intel Xeon)."]}